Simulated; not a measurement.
{"formula": "BaAuGe2", "space_group": "Cmcm", "property": "plasma frequency and Fermi velocity", "method": {"name": "r²SCAN", "program": "The DFT code and BoltzTraP2 26.3.1", "known_error": "In our tests on 28 metals, its plasma frequencies missed the measured ones by 13% in the median and were mostly too high, most of all in the magnets Fe and FeSn, at 1.7 and 2.6 times the measured."}, "notes": ["BoltzTraP2 interpolated the bands from 430 irreducible k-points. The sums over the Fermi surface are at 300 K, without spin–orbit coupling. The plasma frequency is Drude's, unscreened. All electrons are taken to have one mean free path λ, which isn't calculated. Correlations that make electrons heavier are left out."], "caution": "The crystal's structure or ground state is in some doubt; see the notes after the results.", "values": {"plasma_frequency_eV": 3.14, "rms_fermi_velocity_1e5_m_per_s": 6.3, "resistivity_times_mean_free_path_1e-16_ohm_m2": 33.8, "lowest_plasma_frequency_eV": 1.03, "highest_plasma_frequency_eV": 4.76, "resistivity_times_mean_free_path_along_best_axis_1e-16_ohm_m2": 15.6, "resistivity_times_mean_free_path_along_worst_axis_1e-16_ohm_m2": 190}, "structure": {"cell": {"a": 4.394, "b": 12.763, "c": 7.514}, "sites": [["Ba", "4c", 0, 0.1614, 0.25], ["Au", "4c", 0, 0.8955, 0.25], ["Ge", "8f", 0, 0.41, 0.069]], "relaxed_in": "r²SCAN", "starting_structure": "a guess, made by putting other elements into another crystal's structure, and relaxing or resizing it with learned potentials"}, "ground_state": {"method": "r²SCAN", "program": "dft", "energy_above_hull_meV_per_atom": 9, "magnetic_order": "none"}, "notes_on_the_results": {"notes": ["The plasma frequency is 4.76 eV along a, 2.40 along c and 1.03 along b, with a root mean square of 3.14. On their own k-mesh, these sums have 0.25 states per eV and atom at the Fermi level.", "The resistivity times λ is 15.6 × 10⁻¹⁶ Ω m² along a, 51.3 along c and 190 along b, with a harmonic mean of 33.8.", "The remaining notes are on the crystal's structure and ground state.", "Learned potentials relaxed some other structures of this formula and put them higher, and DFT didn't calculate them, so one may still be lower."]}, "run_times": {"this_property": ["r²SCAN single point with band energies (8 atoms, 216 k-points, bands at 83 k-points): 65 s on 4 vCPUs (Intel Xeon).", "r²SCAN single point with band energies, 4 runs (8 atoms, 216 k-points): from 10 s (bands at 192 k-points) to 20 s (bands at 430 k-points) on 16 vCPUs, summing to 58 s.", "BoltzTraP2, band interpolation and Boltzmann transport, 3 runs (8 atoms, 3 bands): from 3 s (83 irreducible k-points) to 4 s (192 irreducible k-points) on 4 vCPUs (AMD EPYC), summing to 10 s.", "Together these used 20 vCPU-minutes."]}}